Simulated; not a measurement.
{"property": "ideal tensile strength", "host": "Cu", "host_structure": "fcc", "load": "tension along [1 1 0]", "guest": "Ga on 1 of 16 Cu sites", "cell": "Cu15Ga", "series": ["The ideal strength of fcc Cu in tension along [1 1 0], with a guest on 1 of 16 Cu sites", "The ideal strength of fcc Cu in tension along [1 1 0], by its share of Ga on Cu sites"], "definition": "The crystal is stretched along [1 1 0], which is z, with its atoms and the other five stresses relaxed. The x axis is along [0 0 1]. The guests form an ordered, neutral superlattice, whether or not so much would dissolve. Its planes of guests can set the peak, so a random solution's strength may be quite different. The ideal strength is the first peak of the true stress against the engineering strain, along a path that keeps the cell's periodicity and the symmetry that the load leaves. It is an upper bound for a crystal with no defects, and real ones usually fail far below it.", "method": "r²SCAN, PBEsol and RPBE each relaxed the crystal and followed its own path, in VASP 6.6.1 (a patched build), in a cell of 16 atoms with 729 k-points and Methfessel–Paxton smearing of 0.5 eV. All values are from plane waves to 600 eV and the PAW datasets Cu_GW and Ga_h. Stresses were corrected for the basis's Pulay stress. An optimiser of ours relaxed whatever the load's symmetry leaves free, until what was left should change the stress by about 1% or 0.02 GPa, though a point, even the peak, can be some 6% high where the crystal is about to give way. The highest point was then nudged, within that symmetry, and relaxed again more tightly. A fall of under 2% or 0.12 GPa isn't counted as a peak. The peak is the highest calculated point, so its strain can be off by half a step, and its stress can be about 2% low. The runs had no spin. With no load, the cell was also relaxed from a shake, which found nothing over 0.015 eV lower. The pure host's path, on its own usual k-mesh, was tested near its highest stress, and further back if it was unstable there. The test took the phonons by finite displacements (Phonopy), at the 32 wavevectors of a supercell of 32 atoms with 288 k-points, and long waves in every direction from the elastic constants under that stress. It misses instabilities at other wavevectors, and any that has healed by that strain. Wavevectors are in the conventional cell's reciprocal vectors. There is no spin–orbit coupling, zero-point motion or temperature.", "known_errors": "Values of this sort haven't been checked against measurements. In a sample of cases, a finer k-mesh with less smearing moved most peaks by under 1%, but several metals' by up to 7%. Where a curve pauses, the mesh can also decide whether that pause counts as the first peak, and so change the value severalfold. Single points in a second code, our DFT code, on the same structures gave most peak stresses within 2%, and all over 1 GPa within 6%. A metal's first slope is less certain than its peak. In tests of a metal with a guest, the finer mesh moved changes from the pure host of under 20% by up to 2 percentage points, so a smaller change means little.", "peak_stress_GPa": {"r2SCAN": 4.96, "PBEsol": 5.17, "RPBE": 4.2}, "strain_at_the_peak_percent": {"r2SCAN": 6.9, "PBEsol": 7.5, "RPBE": 7.5}, "how_the_path_ends": {"r2SCAN, PBEsol and RPBE": "The stress passes through a smooth peak."}, "earlier_instability": "Whether a distortion that the path forbids sets in earlier wasn't tested. In r²SCAN, in the pure host, no tested phonon or long wave is clearly unstable at a strain of 6.2%, where the stress is 98% of its highest.", "pure_host_peak_stress_on_the_same_k_points_GPa": {"r2SCAN": 5.43, "PBEsol": 5.67, "RPBE": 4.43}, "agreement_on_the_change": "The methods agree on the sign. They span 3.8 percentage points, or 50% of their mean size.", "unstrained_crystal": {"space_group": "Im-3m (229)", "conventional_cell_to_which_the_indices_refer_as_a_mean_over_the_supercell": {"r2SCAN": {"a_ang": 3.592}, "PBEsol": {"a_ang": 3.582}, "RPBE": {"a_ang": 3.692}}, "volume_that_the_guest_adds_good_to_about_1_r2SCAN_ang3": 2.9, "structure_r2SCAN": {"cell_ang": [[3.592, 0.0, 5.08], [3.592, -5.08, 0.0], [3.592, 5.08, 0.0]], "atoms_ang": ["Cu 1.806 1.277 1.277", "Cu 3.592 2.540 2.540", "Cu 5.378 3.803 3.803", "Cu 1.806 -1.277 1.277", "Cu 3.592 0.000 2.526", "Cu 5.398 1.277 3.803", "Cu 3.592 2.526 0.000", "Cu 3.592 -2.540 2.540", "Cu 5.398 -1.277 3.803", "Cu 3.592 0.000 0.000", "Cu 5.378 1.277 1.277", "Cu 5.378 -3.803 3.803", "Cu 3.592 -2.526 0.000", "Cu 5.378 -1.277 1.277", "Cu 7.184 0.000 2.554", "Ga 0.000 0.000 0.000"]}}, "path_r2SCAN": {"columns": ["strain_percent", "stress_GPa", "energy_meV_per_atom", "volume_change_percent", "strain_along_x_percent", "strain_along_y_percent", "the_Cu–Cu_bond_that_stretches_most_ang"], "rows": ["0.0 | -0.01 | 0.0 | 0.0 | 0.0 | 0.0 | 2.554", "1.0 | 1.39 | 0.5 | 0.3 | -0.8 | 0.2 | 2.58", "2.5 | 2.97 | 2.9 | 0.7 | -2.2 | 0.4 | 2.62", "5.0 | 4.6 | 9.7 | 1.2 | -4.6 | 1.0 | 2.687", "6.2 | 4.92 | 13.9 | 1.3 | -5.9 | 1.3 | 2.72", "6.9 | 4.96 | 16.2 | 1.4 | -6.7 | 1.6 | 2.739", "7.5 | 4.93 | 18.1 | 1.4 | -7.3 | 1.8 | 2.753", "8.1 | 4.81 | 20.2 | 1.4 | -8.1 | 2.1 | 2.769", "8.8 | 4.66 | 22.2 | 1.4 | -8.9 | 2.3 | 2.786", "10.0 | 4.16 | 26.0 | 1.3 | -10.6 | 3.0 | 2.818"]}, "path_PBEsol_strain_percent_and_stress_GPa": "0.0 0.01; 1.0 1.39; 2.5 3.11; 5.0 4.79; 6.2 5.05; 7.5 5.17; 8.1 5.1; 8.8 4.94; 10.0 4.46", "path_RPBE_strain_percent_and_stress_GPa": "0.0 0.04; 1.0 1.14; 2.5 2.46; 5.0 3.75; 6.2 4.08; 7.5 4.2; 8.8 4.08; 10.0 3.7", "at_the_highest_stress_r2SCAN": {"space_group": "Fmmm (69)", "stresses_xx_yy_zz_yz_xz_xy_GPa_tension_positive": [-0.02, 0.0, 4.96, 0.0, 0.0, 0.0], "bonds_in_the_cell_with_their_lengths_unstrained_and_here_ang": ["4 Cu–Cu: 2.55 to 2.74", "2 Cu–Cu: 2.53 to 2.71", "4 Cu–Cu: 2.54 to 2.72", "2 Cu–Ga: 2.55 to 2.72", "4 Cu–Cu: 2.53 to 2.69", "2 Cu–Cu: 2.53 to 2.58", "4 Cu–Cu: 2.53 to 2.57", "7 more sets", "16 Cu–Cu: 2.54 to 2.51", "8 Cu–Cu: 2.53 to 2.50", "8 Cu–Cu: 2.53 to 2.49"], "structure": {"cell_ang": [[3.353, 0.0, 5.432], [3.353, -5.16, 0.0], [3.353, 5.16, 0.0]], "atoms_ang": ["Cu 1.690 1.297 1.369", "Cu 3.353 2.580 2.716", "Cu 5.016 3.863 4.062", "Cu 1.690 -1.297 1.369", "Cu 3.353 0.000 2.709", "Cu 5.043 1.297 4.062", "Cu 3.353 2.576 0.000", "Cu 3.353 -2.580 2.716", "Cu 5.043 -1.297 4.062", "Cu 3.353 0.000 0.000", "Cu 5.016 1.297 1.369", "Cu 5.016 -3.863 4.062", "Cu 3.353 -2.576 0.000", "Cu 5.016 -1.297 1.369", "Cu 6.706 0.000 2.723", "Ga 0.000 0.000 0.000"]}}, "run_times": ["r²SCAN relaxation of the crystal, in VASP, 2 runs (1 atoms): 19 to 227 s each on 16 vCPUs (AMD EPYC).", "r²SCAN relaxations of the crystal with its guest, in VASP (16 atoms): 1,727 s on 32 vCPUs (Intel Xeon).", "r²SCAN relaxations along the path, in VASP, 6 runs (16 atoms): 1,074 to 1,929 s each on 32 vCPUs (AMD EPYC, Intel Xeon).", "r²SCAN relaxations along the path, in VASP, 3 runs (1 atoms): 494 to 1,448 s each on 16 vCPUs (AMD EPYC).", "r²SCAN phonons and stiffness of the unstrained crystal, in VASP (32 atoms): 7,975 s on 32 vCPUs (AMD EPYC).", "r²SCAN phonons and stiffness of the strained crystal, in VASP (32 atoms): 3,327 s on 32 vCPUs (AMD EPYC).", "PBEsol relaxation of the crystal, in VASP (16 atoms): 203 s on 32 vCPUs (Intel Xeon).", "PBEsol relaxations along the path, in VASP, 4 runs (16 atoms): 879 to 1,650 s each on 32 vCPUs (AMD EPYC, Intel Xeon).", "RPBE relaxation of the crystal, in VASP (16 atoms): 528 s on 32 vCPUs (Intel Xeon).", "RPBE relaxations along the path, in VASP, 3 runs (16 atoms): 1,433 to 1,991 s each on 32 vCPUs (AMD EPYC).", "PBEsol relaxation of the crystal, in VASP (1 atoms): 31 s on 16 vCPUs (AMD EPYC).", "PBEsol relaxations along the path, in VASP (1 atoms): 369 s on 16 vCPUs (AMD EPYC).", "RPBE relaxation of the crystal, in VASP (1 atoms): 19 s on 16 vCPUs (AMD EPYC).", "RPBE relaxations along the path, in VASP (1 atoms): 271 s on 16 vCPUs (AMD EPYC)."]}